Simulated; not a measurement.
{"formula": "PtIn6Si2O9", "space_group": "Fm-3m", "property": "effective masses", "method": {"name": "r²SCAN without spin–orbit coupling or phonons, as the bare bands' conductivity masses, averaged over each edge's carriers at 300 K", "program": "The DFT code and BoltzTraP2 26.3.1"}, "notes": ["The distance to the next band is the least at one k-point, among the states within 0.1 eV of the edge.", "Spin–orbit coupling on its heavy atoms can change the masses markedly.", "Coordinates of k are in the reciprocal axes of the conventional cell.", "The remaining notes are on the crystal's structure and ground state.", "The gap of an oxide of Zn, Cd, In or tetravalent Sn in r²SCAN is often half the real one."], "caution": "Some of these results are doubtful; see the notes after them.", "values": {"electron_mass_mₑ": 0.4, "electron_density_of_states_mass_mₑ": 0.83, "effective_density_of_conduction_states_at_300_K_per_cm3": 1.9e+19, "conduction_bottom_at": "X", "distance_to_the_next_conduction_band_eV": 1.33, "hole_mass_mₑ": 3.1, "hole_density_of_states_mass_mₑ": 14, "effective_density_of_valence_states_at_300_K_per_cm3": 1.4e+21, "valence_top_at": "near k = (0.67, 0.67, 0)", "distance_to_the_next_valence_band_eV": 0.0}, "structure": {"cell": {"a": 9.959}, "sites": [["Pt", "4a", 0, 0, 0], ["In", "24e", 0.2607, 0, 0], ["Si", "8c", 0.25, 0.25, 0.25], ["O", "4b", 0.5, 0.5, 0.5], ["O", "32f", 0.3451, 0.3451, 0.3451]], "relaxed_in": "r²SCAN", "starting_structure": "a guess, made by putting other elements into another crystal's structure, and relaxing or resizing it with learned potentials"}, "ground_state": {"method": "r²SCAN", "program": "dft", "energy_above_hull_meV_per_atom": 0, "magnetic_order": "none"}, "notes_on_the_results": {"on_the_method": {"known_error": "We have no test on bands as narrow as its holes', whose masses depend strongly on the functional, and whose real carriers often hop as small polarons."}}, "run_times": {"this_property": ["r²SCAN single point with band energies, 2 runs (18 atoms, 4×4×4 k-mesh): 11 s (bands at 1 k-point) and 12 s (bands at 16 k-points) on 4 vCPUs (AMD EPYC).", "r²SCAN single point with band energies, 5 runs (18 atoms, 4×4×4 k-mesh): from 8 s (bands at 67 k-points) to 26 s (bands at 320 k-points) on 16 vCPUs (AMD EPYC), summing to 81 s.", "BoltzTraP2, band interpolation and Boltzmann transport (18 atoms, 4 bands, 362 irreducible k-points): 10 s on 4 vCPUs (AMD EPYC).", "Together these used 24 vCPU-minutes."]}}